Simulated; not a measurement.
{"formula": "LiGaP2Se6", "space_group": "P-31c", "property": "effective masses", "method": {"name": "r²SCAN+rVV10 without spin–orbit coupling or phonons, as the bare bands' conductivity masses, averaged over each edge's carriers at 300 K", "program": "The DFT code and BoltzTraP2 26.3.1", "known_error": "In our tests against HSE06 with spin–orbit coupling, r²SCAN's mean masses were 8% off for the electrons of 12 semiconductors and 13% off for the holes of nine, which were mostly too light."}, "notes": ["A carrier's mass is the harmonic mean over directions.", "The distance to the next band is the least at one k-point, among the states within 0.1 eV of the edge.", "Spin–orbit coupling splits a degenerate valence top, and can make the holes' density-of-states mass lighter.", "Values are capped at 50 mₑ. A heavier mass is only rough, and the interpolation's noise can make it far too light.", "Coordinates of k are in the reciprocal axes of the conventional cell.", "The remaining notes are on the crystal's structure and ground state.", "The gap in r²SCAN+rVV10 is typically 20 to 30% too narrow, by our tests."], "structure": {"cell": {"a": 6.303, "c": 13.377}, "sites": [["Li", "2c", "1/3", "2/3", 0.25], ["Ga", "2a", 0, 0, 0.25], ["P", "4f", "1/3", "2/3", 0.6672], ["Se", "12i", 0.0068, 0.3221, 0.6239]], "relaxed_in": "r²SCAN+rVV10", "starting_structure": "a guess, made by putting other elements into another crystal's structure, and relaxing or resizing it with learned potentials"}, "values": {"electron_mass_mₑ": 0.24, "electron_masses_by_direction_mₑ": {"in the ab plane": 0.22, "along c": 0.32}, "electron_density_of_states_mass_mₑ": 0.23, "effective_density_of_conduction_states_at_300_K_per_cm3": 2.8e+18, "conduction_bottom_at": "Γ", "distance_to_the_next_conduction_band_eV": 0.64, "hole_mass_mₑ": 1.0, "hole_masses_by_direction_mₑ": {"in the ab plane": 0.67, "along c": "over 50"}, "hole_density_of_states_mass_mₑ": 3.8, "effective_density_of_valence_states_at_300_K_per_cm3": 1.9e+20, "valence_top_at": "near k = (0.67, −0.33, 0.22)", "distance_to_the_next_valence_band_eV": 0.0}, "ground_state": {"method": "r²SCAN+rVV10", "program": "dft", "energy_above_hull_meV_per_atom": 0, "magnetic_order": "none"}, "notes_on_the_results": {"notes": ["Holes, whose edge lies at a point near k = (0.67, −0.33, 0.22): 0.67 mₑ in the ab plane and 140 along c, with a harmonic mean of 1.00. Their density-of-states mass, with all bands and valleys, is 3.80 mₑ. Two bands meet at the edge, to within 5 meV."]}, "run_times": {"this_property": ["r²SCAN+rVV10 single point with band energies, 6 runs (20 atoms, 32 k-points): from 6 s (bands at 29 k-points) to 54 s (bands at 320 k-points) on 16 vCPUs, summing to 2.0 min.", "r²SCAN+rVV10 single point with band energies (20 atoms, 32 k-points, bands at 1 k-point): 14 s on 4 vCPUs (Intel Xeon).", "BoltzTraP2, band interpolation and Boltzmann transport (20 atoms, 6 bands, 392 irreducible k-points): 10 s on 4 vCPUs (Intel Xeon).", "Together these used 34 vCPU-minutes."]}}